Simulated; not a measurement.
{"material": "Fm-3m Li₃Sb(110) on Pnnm In₄Te₃(010)", "family": "junctions of semiconductors and insulators", "design": {"substrate": "In4Te3", "film": "Li3Sb", "fit": 1}, "method": "One abrupt interface between two stoichiometric slabs in vacuum, at 0 K, with the film strained to the substrate. Indices are on the axes of each space group's standard setting. Each crystal was relaxed beforehand in r²SCAN+rVV10 in VASP. The learned potential PET-MAD ranked its faces and endings, and with D3 chose the arrangement, and but for magnetic metals and some other magnets set the film's thinning and inner displacements and each slab's far face, which DFT holds as they are. r²SCAN+rVV10 in our DFT code (PAW, 480 eV, dipole correction) relaxed up to 6 Å on each side of the interface, and the same atoms of each slab alone, for up to three pairs of endings. The values are those of the pair with the highest work of separation less the cost of its two cuts, which is the potential's less what the bare slabs gain in DFT. Band edges are those of the unstrained bulk crystals in HSE06, plus any spin–orbit shift from r²SCAN in VASP, lined up by the atoms' potentials in each slab's middle, and followed to the interface along any field there.", "check_against_measurements": {"summary": "The valence offsets were compared with published measurements on 103 pairs, whatever face was measured, and the conduction offsets on 40, many of them derived from measured gaps. They were 0.91 and 0.93 eV off (root mean square). Half of the valence offsets were within 0.38 eV, but 19 missed by over 1 eV, and the worst by 3.9 eV. Sorted afterwards, those with a face that is said to be made neutral by a partly filled plane, or with a warning of a field, did no better than predicting no change, and those with a gap of over 6 eV were about 1.2 eV off. The work and the dipole are unchecked. About a fifth of the library was added after this comparison: most of its magnets, ordered alloys and semimetals, every crystal of over 24 atoms, and those with Pr, Nd or a noble gas.", "properties": {"valence offset": {"bar": "missed, with a mean error in a change of 0.92 eV, against a bar of 0.35 and 1.76 for predicting no change", "least_change_taken_as_resolved": "0.95 eV"}, "conduction offset": {"bar": "missed, with a mean error in a change of 0.70 eV, against a bar of 0.35 and 1.42 for predicting no change", "least_change_taken_as_resolved": "0.95 eV"}}}, "known_limit": "Our DFT code often warns that a k-mesh, which is shifted off Γ, lacks the crystal's symmetry. For 107 bulk crystals with that warning, the HSE06 gaps were within 0.1 eV of VASP's. Its effect on the slabs is untested.", "warnings": ["Only those faces of In₄Te₃ that have small cells were tried, so it may have one of lower energy.", "Nothing tests how far the two crystals would react in time, or whether this interface could be grown. Other faces, endings or oxygen contents can give very different values."], "caution": "Some of these results are doubtful; see the notes after them.", "substrate": {"formula": "In4Te3", "space_group": "Pnnm", "lattice_lengths_A": [12.834, 15.778, 4.45], "face": "(010)", "cells_in_the_ending": 1, "outer_planes_before_relaxing": "InTe, In at 1.8 Å, Te at 2.7 Å", "on_the_relaxed_bare_face": "each element's outermost atom lies at a depth of 0.0 Å for Te and 0.4 Å for In", "hse06_gap_eV": 0.47, "r2scan_rvv10_gap_without_spin_orbit_coupling_eV": 0.36, "spin_orbit_coupling_included": true, "bare_ionisation_energy_eV": 4.58, "bare_electron_affinity_eV": 4.11}, "film": {"formula": "Li3Sb", "space_group": "Fm-3m", "lattice_lengths_A": [6.526, 6.526, 6.526], "face": "(110)", "cells_in_the_ending": 1, "outer_planes_before_relaxing": "Li₃Sb, Li₃Sb at 2.3 Å", "on_the_relaxed_bare_face": "each element's outermost atom lies at a depth of 0.0 Å for Li and 0.1 Å for Sb", "note": "The lattice lengths are the unstrained crystal's, and the bare levels the strained film's.", "hse06_gap_eV": 1.03, "r2scan_rvv10_gap_without_spin_orbit_coupling_eV": 1.08, "spin_orbit_coupling_included": true, "bare_ionisation_energy_eV": 4.29, "bare_electron_affinity_eV": 3.27}, "fit": "2 cells of Li₃Sb(110) on 1 of In₄Te₃(010), with [1-10] along [001], in 57.1 Å² and 122 atoms; the film is strained by −1.7% and −3.6% in the plane and −0.2% along its normal", "values": {"valence_offset_eV": 0.52, "conduction_offset_eV": 1.08, "work_of_separation_J_per_m2": 0.53, "shortest_distance_across_A": 2.79, "interface_dipole_eV": 0.24, "alignment": "a broken gap (type III), with the lower conduction edge in In₄Te₃ and the higher valence edge in Li₃Sb"}, "standard_errors": {"valence_offset_eV": 0.2, "conduction_offset_eV": 0.2, "interface_dipole_eV": 0.2}, "definitions": {"valence_offset_eV": "The film's valence edge less the substrate's.", "conduction_offset_eV": "The film's conduction edge less the substrate's.", "work_of_separation_J_per_m2": "The energy to part the interface into two relaxed slabs, with the film still strained.", "shortest_distance_across_A": "The shortest distance between an atom of the substrate and one of the film.", "interface_dipole_eV": "How far joining raises the film's levels against the substrate's, from where a common vacuum level puts them.", "standard_errors": "Rough allowances for tied endings, a field in a slab, charge in r²SCAN's bands or a semimetal's gap on the k-mesh. They aren't statistical, and leave out the method's own error."}, "search": ["the learned potential PET-MAD, with D3's dispersion, relaxed 32 placings, and has a work of separation of 0.61 J/m² for this one", "In₄Te₃ ends, before relaxing and in one cell of its face, in InTe, In at 1.8 Å, Te at 2.7 Å", "Li₃Sb ends, before relaxing and in one cell of its face, in Li₃Sb, Li₃Sb at 2.3 Å"], "other_endings": [], "bonding": "shortest distance across 2.79 Å (Li–Te, the film's atom first); contacts within 1.17 times their covalent radii and 0.7 Å of both atoms' shortest: Li–Te 3.5 per nm² at 2.79–2.83 Å, Li–In 3.5 per nm² at 2.96–3.10 Å, Sb–In 3.5 per nm² at 3.28 Å", "structure": {"cell_A": [[4.45, 0.0, 0.0], [0.0, 12.834, 0.0], [0.0, 0.0, 64.0]], "symbols": "Te In In Te In In Te Te In In Te Te In In In In Te Te In In Te Te In In Te Te In In In In Te Te In In Te Te In In Te In In Te Li Li Li Sb Li Li Li Sb Li Li Li Sb Li Li Li Sb Li Li Li Sb Li Li Li Sb Li Li Li Sb Li Li Li Sb Li Li Li Sb Li Li Li Sb Li Li Li Sb Li Li Li Sb Li Li Li Sb Li Li Li Sb Li Li Li Sb Li Li Li Sb Li Li Li Sb Li Li Li Sb Li Li Li Sb Li Li Li Sb", "substrate_atoms": 42, "positions_from_the_learned_potential_A": [[4.45, 8.24, 7.51], [4.45, 11.35, 7.93], [2.22, 8.19, 9.27], [2.22, 10.95, 10.29], [2.23, 6.76, 11.66], [4.45, 10.9, 12.26], [2.23, 1.77, 12.06], [0.01, 8.15, 13.03], [2.22, 4.37, 13.18], [0.01, 0.58, 13.53], [0.0, 4.62, 15.06], [2.22, 10.92, 15.37], [2.22, 7.76, 15.44], [0.0, 1.87, 15.99], [0.0, 10.96, 17.16], [2.22, 5.08, 17.71], [2.22, 1.91, 17.78], [0.0, 8.21, 18.09], [0.0, 12.51, 19.47], [2.22, 8.41, 19.96], [0.0, 4.66, 20.13], [2.22, 11.08, 20.91], [0.0, 1.99, 21.07], [2.22, 6.1, 21.56], [2.22, 1.8, 22.94], [0.0, 8.33, 23.26], [0.0, 11.5, 23.33], [2.22, 4.54, 23.88], [2.22, 8.29, 25.04], [0.0, 1.34, 25.6], [0.0, 4.51, 25.67], [2.22, 11.04, 25.98], [2.22, 6.96, 27.49], [4.45, 10.71, 27.82], [2.23, 1.76, 28.06], [0.0, 8.17, 28.99], [2.22, 4.51, 28.88], [0.01, 0.28, 29.3], [0.0, 4.66, 30.81], [0.01, 1.9, 31.58], [2.24, 5.19, 33.27], [2.23, 1.83, 33.49], [2.22, 4.94, 56.15], [4.45, 3.15, 56.49], [4.45, 6.74, 56.48], [2.22, 8.15, 56.43], [4.45, 8.15, 54.16], [2.22, 6.6, 54.13], [2.22, 3.28, 54.13], [4.45, 4.94, 54.23], [2.22, 4.94, 51.87], [4.44, 3.34, 51.87], [4.44, 6.55, 51.87], [2.22, 8.15, 51.87], [4.44, 8.15, 49.56], [2.22, 6.55, 49.56], [2.22, 3.34, 49.56], [4.44, 4.94, 49.56], [2.22, 4.94, 47.26], [4.44, 3.34, 47.26], [4.44, 6.55, 47.26], [2.22, 8.15, 47.26], [4.44, 8.15, 44.96], [2.22, 6.55, 44.96], [2.22, 3.34, 44.96], [4.44, 4.94, 44.96], [2.22, 4.94, 42.65], [4.44, 3.34, 42.65], [4.44, 6.55, 42.65], [2.22, 8.15, 42.65], [4.44, 8.15, 40.35], [2.22, 6.55, 40.35], [2.22, 3.34, 40.35], [4.44, 4.94, 40.35], [2.23, 4.86, 38.15], [4.45, 3.3, 37.95], [0.0, 6.48, 38.11], [2.23, 8.12, 38.06], [0.01, 8.15, 36.11], [2.23, 6.43, 35.95], [2.23, 3.35, 35.8], [0.0, 5.03, 35.71], [2.22, 11.36, 56.15], [4.45, 9.56, 56.49], [4.45, 0.32, 56.48], [2.22, 1.74, 56.43], [4.45, 1.73, 54.16], [2.22, 0.19, 54.13], [2.22, 9.7, 54.13], [4.45, 11.36, 54.23], [2.22, 11.36, 51.87], [4.44, 9.75, 51.87], [4.44, 0.13, 51.87], [2.22, 1.73, 51.87], [4.44, 1.73, 49.56], [2.22, 0.13, 49.56], [2.22, 9.75, 49.56], [4.44, 11.36, 49.56], [2.22, 11.36, 47.26], [4.44, 9.75, 47.26], [4.44, 0.13, 47.26], [2.22, 1.73, 47.26], [4.44, 1.73, 44.96], [2.22, 0.13, 44.96], [2.22, 9.75, 44.96], [4.44, 11.36, 44.96], [2.22, 11.36, 42.65], [4.44, 9.75, 42.65], [4.44, 0.13, 42.65], [2.22, 1.73, 42.65], [4.44, 1.73, 40.35], [2.22, 0.13, 40.35], [2.22, 9.75, 40.35], [4.44, 11.36, 40.35], [2.23, 12.32, 36.7], [0.01, 9.97, 38.06], [4.45, 0.08, 38.11], [2.22, 1.78, 38.08], [0.02, 1.26, 35.43], [2.23, 11.94, 33.94], [2.23, 9.82, 35.95], [0.0, 11.21, 35.49]], "relaxed_positions_A": [[4.45, 8.24, 7.51], [4.45, 11.35, 7.93], [2.22, 8.19, 9.27], [2.22, 10.95, 10.29], [2.23, 6.76, 11.66], [4.45, 10.9, 12.26], [2.23, 1.77, 12.06], [0.01, 8.15, 13.03], [2.22, 4.37, 13.18], [0.01, 0.58, 13.53], [0.0, 4.62, 15.06], [2.22, 10.92, 15.37], [2.22, 7.76, 15.44], [0.0, 1.87, 15.99], [0.0, 10.96, 17.16], [2.22, 5.08, 17.71], [2.22, 1.91, 17.78], [0.0, 8.21, 18.09], [0.0, 12.51, 19.47], [2.22, 8.41, 19.96], [0.0, 4.66, 20.13], [2.22, 11.08, 20.91], [0.0, 1.99, 21.07], [2.22, 6.1, 21.56], [2.22, 1.8, 22.94], [0.0, 8.33, 23.26], [0.0, 11.5, 23.33], [2.22, 4.54, 23.88], [2.22, 8.29, 25.04], [0.0, 1.34, 25.6], [0.0, 4.51, 25.67], [2.22, 11.04, 25.98], [2.23, 6.97, 27.5], [4.45, 10.75, 27.82], [2.23, 1.78, 27.99], [0.0, 8.22, 28.99], [2.23, 4.52, 28.86], [0.0, 0.34, 29.29], [0.0, 4.65, 30.74], [0.0, 1.93, 31.58], [2.23, 5.23, 33.29], [2.23, 1.83, 33.42], [2.23, 4.94, 56.21], [4.46, 3.14, 56.55], [4.46, 6.74, 56.55], [2.23, 8.15, 56.49], [4.45, 8.15, 54.22], [2.23, 6.6, 54.19], [2.23, 3.28, 54.19], [4.45, 4.94, 54.3], [2.23, 4.94, 51.93], [4.45, 3.34, 51.93], [4.45, 6.54, 51.93], [2.23, 8.15, 51.93], [4.45, 8.15, 49.62], [2.23, 6.54, 49.62], [2.23, 3.34, 49.62], [4.45, 4.94, 49.62], [2.23, 4.94, 47.32], [4.45, 3.34, 47.32], [4.45, 6.54, 47.32], [2.23, 8.15, 47.32], [4.45, 8.15, 45.02], [2.23, 6.54, 45.02], [2.23, 3.34, 45.02], [4.45, 4.94, 45.02], [2.23, 4.94, 42.72], [4.45, 3.34, 42.72], [4.45, 6.54, 42.72], [2.23, 8.15, 42.72], [4.45, 8.15, 40.41], [2.23, 6.54, 40.41], [2.23, 3.34, 40.41], [4.45, 4.94, 40.41], [2.23, 4.88, 38.25], [4.45, 3.33, 38.0], [0.0, 6.47, 38.13], [2.23, 8.11, 38.07], [0.0, 8.14, 36.12], [2.23, 6.41, 35.99], [2.23, 3.39, 35.78], [0.0, 5.03, 35.69], [2.23, 11.35, 56.21], [4.46, 9.56, 56.55], [4.46, 0.32, 56.55], [2.23, 1.73, 56.49], [4.45, 1.73, 54.22], [2.23, 0.18, 54.19], [2.23, 9.7, 54.19], [4.45, 11.36, 54.3], [2.23, 11.36, 51.93], [4.45, 9.75, 51.93], [4.45, 0.13, 51.93], [2.23, 1.73, 51.93], [4.45, 1.73, 49.62], [2.23, 0.13, 49.62], [2.23, 9.75, 49.62], [4.45, 11.36, 49.62], [2.23, 11.36, 47.32], [4.45, 9.75, 47.32], [4.45, 0.13, 47.32], [2.23, 1.73, 47.32], [4.45, 1.73, 45.02], [2.23, 0.13, 45.02], [2.23, 9.75, 45.02], [4.45, 11.36, 45.02], [2.23, 11.36, 42.72], [4.45, 9.75, 42.72], [4.45, 0.13, 42.72], [2.23, 1.73, 42.72], [4.45, 1.73, 40.41], [2.23, 0.13, 40.41], [2.23, 9.75, 40.41], [4.45, 11.36, 40.41], [2.23, 12.27, 36.74], [0.0, 9.95, 38.1], [4.45, 0.07, 38.2], [2.23, 1.77, 38.04], [0.01, 1.3, 35.68], [2.23, 11.92, 33.93], [2.23, 9.79, 35.94], [0.0, 11.22, 35.52]], "largest_force_eV_per_A": 0.033}, "notes_on_the_results": {"warnings": ["In r²SCAN's narrower gaps the two crystals' bands overlap, so charge that passes between them may make the offsets too small.", "The joined cell has rearranged, moving an atom of Li in Li₃Sb by 2.1 Å, and another search could end elsewhere."]}, "run_times": ["structure search with the learned potential PET-MAD and D3 (122 atoms): 217 s on 16 vCPUs (AMD EPYC).", "r²SCAN+rVV10 potentials and edges of a bulk crystal in our DFT code, 2 runs (4 to 28 atoms): 6 to 22 s each on 16 vCPUs (AMD EPYC, Intel Xeon).", "HSE06 band edges of a bulk crystal in our DFT code (28 atoms): 15 s on 60 vCPUs (AMD EPYC).", "HSE06 band edges of a bulk crystal in our DFT code (4 atoms): 6 s on 16 vCPUs (AMD EPYC).", "r²SCAN+rVV10 relaxation of a slab in our DFT code, 3 runs (42 to 122 atoms): 29 to 294 s each on 16 vCPUs (AMD EPYC).", "r²SCAN+rVV10 single point of a slab in our DFT code, 3 runs (42 to 122 atoms): 28 to 233 s each on 16 vCPUs (AMD EPYC, Intel Xeon)."]}